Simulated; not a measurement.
{"material": "I4/mmm Ba₂ZrO₄(001) on F-43m TiCoSb(100)", "family": "junctions of semiconductors and insulators", "design": {"substrate": "TiCoSb", "film": "Ba2ZrO4", "fit": 1}, "method": "One abrupt interface between two stoichiometric slabs in vacuum, at 0 K, with the film strained to the substrate. Indices are on the axes of each space group's standard setting. Each crystal was relaxed beforehand in r²SCAN+rVV10 in VASP. The learned potential PET-MAD ranked its faces and endings, and with D3 chose the arrangement, and but for magnetic metals and some other magnets set the film's thinning and inner displacements and each slab's far face, which DFT holds as they are. r²SCAN+rVV10 in our DFT code (PAW, 480 eV, dipole correction) relaxed up to 6 Å on each side of the interface, and the same atoms of each slab alone, for up to three pairs of endings. The values are those of the pair with the highest work of separation less the cost of its two cuts, which is the potential's less what the bare slabs gain in DFT. Band edges are those of the unstrained bulk crystals in HSE06, plus any spin–orbit shift from r²SCAN in VASP, lined up by the atoms' potentials in each slab's middle, and followed to the interface along any field there.", "check_against_measurements": {"summary": "The valence offsets were compared with published measurements on 103 pairs, whatever face was measured, and the conduction offsets on 40, many of them derived from measured gaps. They were 0.91 and 0.93 eV off (root mean square). Half of the valence offsets were within 0.38 eV, but 19 missed by over 1 eV, and the worst by 3.9 eV. Sorted afterwards, those with a face that is said to be made neutral by a partly filled plane, or with a warning of a field, did no better than predicting no change, and those with a gap of over 6 eV were about 1.2 eV off. The work and the dipole are unchecked. About a fifth of the library was added after this comparison: most of its magnets, ordered alloys and semimetals, every crystal of over 24 atoms, and those with Pr, Nd or a noble gas.", "properties": {"valence offset": {"bar": "missed, with a mean error in a change of 0.92 eV, against a bar of 0.35 and 1.76 for predicting no change", "least_change_taken_as_resolved": "0.95 eV"}, "conduction offset": {"bar": "missed, with a mean error in a change of 0.70 eV, against a bar of 0.35 and 1.42 for predicting no change", "least_change_taken_as_resolved": "0.95 eV"}}}, "known_limit": "Our DFT code often warns that a k-mesh, which is shifted off Γ, lacks the crystal's symmetry. For 107 bulk crystals with that warning, the HSE06 gaps were within 0.1 eV of VASP's. Its effect on the slabs is untested.", "warnings": ["Nothing tests how far the two crystals would react in time, or whether this interface could be grown. Other faces, endings or oxygen contents can give very different values."], "caution": "Some of these results are doubtful; see the notes after them.", "substrate": {"formula": "TiCoSb", "space_group": "F-43m", "lattice_lengths_A": [5.84, 5.84, 5.84], "face": "(100)", "cells_in_the_ending": 2, "outer_planes_before_relaxing": "Co, Ti₂Sb₂ at 1.5 Å, Co₂ at 2.9 Å", "on_the_relaxed_bare_face": "each element's outermost atom lies at a depth of 0.0 Å for Co, 1.0 Å for Sb and 1.2 Å for Ti", "hse06_gap_eV": 1.4, "r2scan_rvv10_gap_without_spin_orbit_coupling_eV": 1.21, "spin_orbit_coupling_included": true, "bare_ionisation_energy_eV": 4.63, "bare_electron_affinity_eV": 3.23}, "film": {"formula": "Ba2ZrO4", "space_group": "I4/mmm", "lattice_lengths_A": [4.182, 4.182, 13.431], "face": "(001)", "cells_in_the_ending": 1, "outer_planes_before_relaxing": "BaO, ZrO₂ at 2.1 Å", "on_the_relaxed_bare_face": "each element's outermost atom lies at a depth of 0.0 Å for O, 0.1 Å for Ba and 2.1 Å for Zr", "note": "The lattice lengths are the unstrained crystal's, and the bare levels the strained film's.", "hse06_gap_eV": 4.61, "r2scan_rvv10_gap_without_spin_orbit_coupling_eV": 3.61, "spin_orbit_coupling_included": true, "bare_ionisation_energy_eV": 4.63, "bare_electron_affinity_eV": 0.02}, "fit": "2 cells of Ba₂ZrO₄(001) on 2 of TiCoSb(100), with [110] along [001], in 34.1 Å² and 90 atoms; the film is strained by −1.2% and −1.2% in the plane and +1.1% along its normal", "values": {"valence_offset_eV": -2.05, "conduction_offset_eV": 1.16, "work_of_separation_J_per_m2": 1.41, "shortest_distance_across_A": 1.85, "interface_dipole_eV": -2.06, "alignment": "straddling (type I), with the lower conduction edge in TiCoSb and the higher valence edge in TiCoSb"}, "standard_errors": {}, "definitions": {"valence_offset_eV": "The film's valence edge less the substrate's.", "conduction_offset_eV": "The film's conduction edge less the substrate's.", "work_of_separation_J_per_m2": "The energy to part the interface into two relaxed slabs, with the film still strained.", "shortest_distance_across_A": "The shortest distance between an atom of the substrate and one of the film.", "interface_dipole_eV": "How far joining raises the film's levels against the substrate's, from where a common vacuum level puts them."}, "search": ["the learned potential PET-MAD, with D3's dispersion, relaxed 32 placings, and has a work of separation of 1.51 J/m² for this one", "TiCoSb(100) is made neutral by a partly filled outer plane, and ends, before relaxing and in 2 cells of its face, in Co, Ti₂Sb₂ at 1.5 Å, Co₂ at 2.9 Å", "Ba₂ZrO₄ ends, before relaxing and in one cell of its face, in BaO, ZrO₂ at 2.1 Å"], "other_endings": [], "bonding": "shortest distance across 1.85 Å (O–Co, the film's atom first); contacts within 1.17 times their covalent radii and 0.7 Å of both atoms' shortest: O–Co 2.9 per nm² at 1.85 Å, Ba–Sb 11.7 per nm² at 3.80–3.88 Å, Ba–Ti 11.7 per nm² at 3.99–4.01 Å", "structure": {"cell_A": [[4.129, 4.129, 0.0], [-4.129, 4.129, 0.0], [0.0, 0.0, 56.0]], "symbols": "Co Ti Sb Ti Sb Co Co Ti Sb Ti Sb Co Co Ti Sb Ti Sb Co Co Ti Sb Ti Sb Co Co Ti Sb Ti Sb Co Co Ti Sb Ti Sb Co Co Ti Sb Ti Sb Co Co Ti Sb Ti Sb Co O Ba Zr O O Ba O O Ba Zr O O Ba O O Ba Zr O O Ba O O Ba Zr O O Ba O O Ba Zr O O Ba O O Ba Zr O O Ba O", "substrate_atoms": 48, "positions_from_the_learned_potential_A": [[0.0, 6.2, 6.72], [-1.87, 6.2, 8.01], [-0.0, 3.93, 7.76], [1.87, 6.2, 8.01], [-0.0, 0.21, 7.75], [-2.07, 4.13, 9.35], [2.06, 4.13, 9.35], [-4.13, 4.13, 10.76], [2.06, 6.19, 10.83], [0.0, 4.13, 10.76], [-2.06, 6.19, 10.83], [0.0, 6.19, 12.25], [0.0, 2.06, 12.25], [-2.06, 6.19, 13.71], [0.0, 4.13, 13.71], [2.06, 6.19, 13.71], [0.0, 0.0, 13.71], [-2.06, 4.13, 15.17], [2.06, 4.13, 15.17], [-0.0, 0.0, 16.63], [2.06, 6.19, 16.63], [0.0, 4.13, 16.63], [-2.06, 6.19, 16.63], [0.0, 6.19, 18.09], [0.0, 2.06, 18.09], [2.06, 2.06, 19.55], [0.0, 4.13, 19.55], [-2.06, 2.06, 19.55], [0.0, 0.0, 19.55], [-2.06, 4.13, 21.01], [2.06, 4.13, 21.01], [-0.0, 0.0, 22.47], [-2.06, 2.06, 22.47], [0.0, 4.13, 22.47], [2.06, 2.06, 22.47], [0.0, 6.19, 23.93], [0.0, 2.06, 23.93], [2.06, 2.06, 25.41], [-0.0, 4.13, 25.35], [-2.07, 2.07, 25.41], [4.13, 4.13, 25.35], [-2.07, 4.13, 26.83], [2.07, 4.13, 26.83], [-0.01, 0.17, 28.18], [1.9, 6.2, 28.39], [-0.0, 3.96, 28.18], [-1.92, 6.19, 28.39], [-0.01, 2.1, 29.63], [-0.01, 2.17, 49.28], [-2.07, 4.23, 49.18], [-0.01, 2.17, 47.2], [-0.01, 0.1, 47.2], [2.06, 2.16, 47.2], [-2.07, 4.23, 45.17], [-0.01, 2.17, 45.04], [-2.07, 4.23, 42.54], [-0.0, 2.17, 42.42], [-2.07, 4.23, 40.41], [2.06, 2.17, 40.41], [-0.0, 0.1, 40.41], [-0.0, 2.17, 38.4], [-2.07, 4.23, 38.28], [-0.02, 2.21, 35.76], [-2.07, 4.23, 35.65], [-0.01, 2.16, 33.69], [-0.07, 0.11, 33.69], [2.04, 2.09, 33.63], [-2.09, 4.19, 31.58], [-0.0, 2.12, 31.46], [-0.01, 6.3, 49.28], [2.06, 4.23, 49.18], [-0.01, 6.3, 47.2], [-0.01, 4.23, 47.2], [-2.07, 2.16, 47.2], [2.06, 4.23, 45.17], [-0.01, 6.3, 45.04], [2.06, 4.23, 42.54], [-0.0, 6.29, 42.42], [2.06, 4.23, 40.41], [-2.07, 2.17, 40.41], [-0.0, 4.23, 40.41], [-0.0, 6.29, 38.4], [2.06, 4.23, 38.28], [-0.0, 6.27, 35.78], [2.06, 4.23, 35.65], [-0.01, 6.29, 33.6], [0.05, 4.21, 33.56], [-2.06, 2.22, 33.62], [2.08, 4.19, 31.58], [-0.01, 6.42, 31.59]], "relaxed_positions_A": [[0.0, 6.2, 6.72], [-1.87, 6.2, 8.01], [-0.0, 3.93, 7.76], [1.87, 6.2, 8.01], [-0.0, 0.21, 7.75], [-2.07, 4.13, 9.35], [2.06, 4.13, 9.35], [-4.13, 4.13, 10.76], [2.06, 6.19, 10.83], [0.0, 4.13, 10.76], [-2.06, 6.19, 10.83], [0.0, 6.19, 12.25], [0.0, 2.06, 12.25], [-2.06, 6.19, 13.71], [0.0, 4.13, 13.71], [2.06, 6.19, 13.71], [0.0, 0.0, 13.71], [-2.06, 4.13, 15.17], [2.06, 4.13, 15.17], [0.0, 0.0, 16.63], [2.06, 6.19, 16.63], [0.0, 4.13, 16.63], [-2.06, 6.19, 16.63], [0.0, 6.19, 18.09], [0.0, 2.06, 18.09], [2.06, 2.06, 19.55], [0.0, 4.13, 19.55], [-2.06, 2.06, 19.55], [0.0, 0.0, 19.55], [-2.06, 4.13, 21.01], [2.06, 4.13, 21.01], [0.0, 0.0, 22.47], [-2.06, 2.06, 22.47], [0.0, 4.13, 22.47], [2.06, 2.06, 22.47], [0.0, 6.19, 23.93], [0.0, 2.06, 23.93], [2.05, 2.06, 25.42], [-0.0, 4.14, 25.36], [-2.05, 2.06, 25.42], [4.13, 4.12, 25.36], [-2.07, 4.13, 26.83], [2.07, 4.13, 26.83], [-0.0, 0.16, 28.22], [1.91, 6.19, 28.41], [-0.0, 3.95, 28.22], [-1.92, 6.19, 28.41], [-0.0, 2.11, 29.66], [-0.02, 2.19, 49.34], [-2.07, 4.25, 49.24], [-0.01, 2.18, 47.26], [-0.02, 0.12, 47.26], [2.05, 2.18, 47.26], [-2.07, 4.25, 45.23], [-0.01, 2.19, 45.11], [-2.07, 4.25, 42.61], [-0.01, 2.18, 42.49], [-2.07, 4.25, 40.48], [2.06, 2.18, 40.48], [-0.01, 0.11, 40.48], [-0.01, 2.18, 38.47], [-2.07, 4.25, 38.34], [-0.0, 2.24, 35.82], [-2.07, 4.24, 35.71], [-0.0, 2.17, 33.74], [-0.08, 0.13, 33.75], [2.05, 2.1, 33.69], [-2.08, 4.2, 31.64], [-0.01, 2.12, 31.5], [-0.02, 6.32, 49.34], [2.06, 4.25, 49.24], [-0.01, 6.31, 47.26], [-0.02, 4.25, 47.26], [-2.08, 2.18, 47.26], [2.05, 4.25, 45.23], [-0.01, 6.32, 45.11], [2.06, 4.25, 42.61], [-0.01, 6.31, 42.49], [2.06, 4.25, 40.48], [-2.07, 2.18, 40.48], [-0.01, 4.24, 40.48], [-0.01, 6.31, 38.47], [2.06, 4.25, 38.34], [-0.01, 6.27, 35.85], [2.05, 4.24, 35.71], [-0.0, 6.31, 33.67], [0.07, 4.23, 33.6], [-2.06, 2.25, 33.7], [2.08, 4.2, 31.64], [-0.0, 6.47, 31.66]], "largest_force_eV_per_A": 0.158}, "notes_on_the_results": {"warnings": ["Alone, the slab of TiCoSb has states deep in its gap, as a face that isn't fully reconstructed does. Its bare levels, the dipole and the work may therefore be far from a real surface's, and so may the line-up where the crystals hardly bond.", "The joined cell has next to no gap in r²SCAN, so the offsets depend on how the states there are filled."]}, "run_times": ["structure search with the learned potential PET-MAD and D3 (90 atoms): 140 s on 16 vCPUs (AMD EPYC).", "r²SCAN+rVV10 potentials and edges of a bulk crystal in our DFT code, 2 runs (3 to 7 atoms): 8 to 10 s each on 16 vCPUs (AMD EPYC, Intel Xeon).", "HSE06 band edges of a bulk crystal in our DFT code, 2 runs (3 to 7 atoms): 9 s each on 16 vCPUs (AMD EPYC).", "r²SCAN+rVV10 relaxation of a slab in our DFT code, 3 runs (42 to 90 atoms): 82 to 1,029 s each on 16 vCPUs (AMD EPYC, Intel Xeon).", "r²SCAN+rVV10 single point of a slab in our DFT code, 3 runs (42 to 90 atoms): 20 to 107 s each on 16 vCPUs (AMD EPYC, Intel Xeon)."]}